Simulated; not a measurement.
{"formula": "TiVAt6", "space_group": "P-31m", "property": "magnetic ground state among collinear orders", "method": {"name": "r²SCAN+rVV10", "program": "dft", "known_error": "On insulators without a U in our tests, it told rightly whether a magnet has a net moment or is an antiferromagnet in 124 of 135, missed measured ordered moments by 0.4 μB on average, and gave an order to 9 of 22 that really have none."}, "notes": ["The moments are spins alone, and a site's is that within a sphere whose radius is about 0.4 of its atom's shortest bond.", "The values with spin–orbit coupling rest on a further run, with no atom moved and the spins started along c. All the others leave it out.", "Nearly all the compounds of At from which the hull is built are copies of like elements' compounds, so a missing competing phase is likelier than usual.", "Spin–orbit coupling, left out unless a result names it, is strong in At. In our r²SCAN tests it raised four astatides' formation energies by 0.2 eV per At atom, lowered KAtF₄'s by as much, and narrowed the astatides' gaps by up to 0.9 eV.", "Without a U, the gap in r²SCAN+rVV10 of a compound with moments on an open d shell can be several times too narrow.", "With spin–orbit coupling a gap in r²SCAN+rVV10 is usually too narrow, so it needn't be nearer the real one than the gap without."], "caution": "Some of these results are doubtful; see the notes after them.", "structure": {"cell": {"a": 7.26, "c": 6.689}, "sites": [["Ti", "1a", 0, 0, 0], ["V", "1b", 0, 0, 0.5], ["At", "6k", 0.3213, 0, 0.2473]], "relaxed_in": "r²SCAN+rVV10", "starting_structure": "a guess, made by putting other elements into another crystal's structure, with its cell estimated from like compounds, by learned potentials and a fit to DFT's volumes"}, "values": {"magnetic_order": "antiferromagnetic", "kind_of_order_is_decided_in_this_method": true, "net_moment_μB_per_formula_unit": 0.0, "site_moments_μB": {"V": [2.45, -2.45]}, "with_spin_orbit": {"sizes_of_spin_moments_μB": {"V": 2.48}}, "without_it_on_the_same_k_points": {"sizes_of_spin_moments_μB": {"V": 2.45}}, "list_of_orders": [{"order": "the ground state's order (spins opposed in all of the V–V pairs at 6.73 Å and none at 7.25 Å)", "energy_meV_per_magnetic_atom": -41}, {"order": "spins opposed in all of the V–V pairs at 6.73 Å and 2/3 at 7.25 Å", "energy_meV_per_magnetic_atom": -39}, {"order": "parallel spins", "energy_meV_per_magnetic_atom": 0}, {"order": "spins opposed in none of the V–V pairs at 6.73 Å and 2/3 at 7.25 Å", "energy_meV_per_magnetic_atom": 1.4}]}, "ground_state": {"method": "r²SCAN+rVV10", "program": "dft", "energy_above_hull_meV_per_atom": 0}, "notes_on_the_results": {"notes": ["By their coarse meshes of k-points, the list's energies can be several meV off.", "Spins are opposed in all of the V–V pairs at 6.69 Å and in none at 7.26 Å. The spins form alternating (001) layers, 6.7 Å apart.", "This is the lowest state found from six collinear starts. The list's distances and energies, per V, are from rougher runs with fewer k-points, on the structure relaxed from parallel spins. With the two compared states relaxed and with the full k-points, this state lies 42 meV per V below parallel spins. The list leaves out the state without moments, which lies at +1655."]}}